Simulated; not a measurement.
{"series": "Pairs of Y on a site of Hf with a defect on a site of Hf in polar orthorhombic HfO2, at the charge 0", "what_changes": "the partner", "about": "These values are gathered from the members' own records, and the series may have further members that aren't given here. A pair of members is compared in the methods that have both. The methods disagree on it if two put it in opposite orders, each by more than any stated margin, and it's otherwise too close to tell if one is within that margin. Signs are counted likewise. A percentage is null where the mean size is within the margin. Agreement between methods doesn't show that they're right.", "quantities": [{"quantity": "the relaxation volume, in Å³", "methods_and_checks": ["Plane-wave PAW DFT, from supercells' stresses, with each method on its own lattice. Against measurements, and as a share of their mean size, HSE06 missed the volumes of 12 dopants in Si, Ge, GaAs and diamond by 20% on average, the pressure shifts of 16 levels in Si, Ge, GaAs and InP by 19%, and the traceless dipoles of 6 defects in Si and diamond by 26%, with every clear sign right. Most of those levels' shifts are largely the band's own. No other host was checked, and so no oxide or nitride."], "members": [{"member": "Al on a site of Hf", "HSE06": 6.7, "DD-r²SCAN": 6.6, "r²SCAN": 6.9}, {"member": "La on a site of Hf", "HSE06": 20.3, "DD-r²SCAN": 20.0, "r²SCAN": 20.5}, {"member": "Mg on a site of Hf", "HSE06": 7.7, "DD-r²SCAN": 7.6, "r²SCAN": 7.6}, {"member": "Ta on a site of Hf", "HSE06": 3.6, "DD-r²SCAN": 3.6, "r²SCAN": 3.9}, {"member": "Y on a site of Hf", "HSE06": 16.1, "DD-r²SCAN": 16.3, "r²SCAN": 16.6}], "agreement": {"margin": 0.7, "all methods": {"on_each_member's_sign": {"agree": 5, "disagree": 0}, "on_each_pair's_order": {"agree": 9, "disagree": 0, "too_close_to_tell": 1}}, "DD-r²SCAN against HSE06": {"on_each_member's_sign": {"agree": 5, "disagree": 0}, "on_each_pair's_order": {"agree": 10, "disagree": 0}, "mean_difference": -0.06, "mean_absolute_difference_as_percent_of_the_mean_size": 1.3, "mean_absolute_difference_in_changes_between_members_as_percent_of_their_mean_size": 2.6}, "r²SCAN against HSE06": {"on_each_member's_sign": {"agree": 5, "disagree": 0}, "on_each_pair's_order": {"agree": 9, "disagree": 0, "too_close_to_tell": 1}, "mean_difference": 0.22, "mean_absolute_difference_as_percent_of_the_mean_size": 2.4, "mean_absolute_difference_in_changes_between_members_as_percent_of_their_mean_size": 3.0}}}]}